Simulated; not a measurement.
{"reaction": "Ga(C2H5)F2 + HF → GaF3 + C2H6", "what": "Protolysis in the gas: the F of HF takes the place of C2H5 on Ga, and that leaves with its H.", "about": "One reaction of two uncharged molecules in the gas. The first is a precursor for atomic layer or chemical vapour deposition, a fragment of one or the product of its earlier exchanges, and the other a co-reactant, etchant, by-product or radical that it may meet. Such reactions run where doses overlap, and are only analogues of those on a surface. The reaction was listed by rule, so the same pair may react faster in another way, and its molecules may never have been made. Each is taken as a monomer, though some, such as BH3 and many of Al's, dimerise. Formulas show which atoms are joined, and no multiple bonds.", "method": {"program": "PySCF 2.15.1, in Gaussian basis sets with density fitting. Elements beyond Kr have scalar-relativistic core potentials, and lighter ones no relativity.", "search": "The learned potential OrbMol-v2 searched each molecule's shapes, conformers and spins. It sought the path from random guesses with the bonds half made, and by drawing the free molecules together, and followed each saddle down on both sides. Isomers of one complex are taken to interconvert freely.", "structures": "The lowest few forms of each molecule and the lowest path's saddles were relaxed in ωB97X-D3(BJ), in def2-TZVP with def2-SVP on C and H. So were that path's intermediates, and the reactants' complex and the deepest one where the potential binds them by over 34 kJ/mol, in one whole spin. That functional also gave the harmonic vibrations (by finite differences), the dipoles, the Mayer bond orders and the Hirshfeld charges, whose free atoms are spherical, spin-restricted Hartree–Fock ones.", "energies": "Single points on those structures in def2-TZVPD, with no counterpoise correction. ωB97M-V is the main method, and each molecule has the spin that is lowest in it. Open shells are unrestricted, and so is a singlet saddle, pair's complex or molecule with a partly filled d shell, where ωB97X-D3(BJ) finds that lower. Those states were tested for stability only in that functional, from which the others start. The d⁰ molecules of Cr, Ru and Os were tested too, unless a doubt says otherwise, but are taken as open shells only where all four functionals prefer that by 8 kJ/mol or more, since exact exchange favours it. Other singlet molecules are restricted and untested. r²SCAN has no exact exchange, and usually puts barriers too low. Spin–orbit coupling is left out, but for the levels of free O, OH and halogen atoms, which are from separate first-order PBE0 runs in our DFT code.", "CCSD(T)": "On restricted Hartree–Fock orbitals with a frozen core, in def2-TZVPP, plus MP2's change on going to def2-QZVPP. It isn't extrapolated to a complete basis. Transition metals' outer s and p shells, and the d shells of Ga to Br and In to I, are correlated in these valence bases with no counterpoise correction, which overbinds their saddles and complexes (by up to 26 kJ/mol, or 39%, in a few tests in MP2).", "thermal_terms": "Ideal gases at 1 bar, of rigid rotors with unscaled harmonic vibrations, each in one conformer. The entropy of modes under about 100 cm⁻¹ is damped by Grimme's formula. All the methods share these terms.", "rates": "Transition-state theory from the free reactants over each saddle, with Eckart's tunnelling. That is in series with their meeting, as hard spheres 5 Å across, and with the products' parting, by detailed balance with such a meeting (or for a single product, with its falling apart at kT/h). They're forward rates, in the limit of high pressure, with any complex in a steady state. An error of 10 kJ/mol changes one eightfold at 300 °C. The shared entropies' error can be tenfold too, and isn't in the spread."}, "known_errors": ["Against measurements on small molecules, ωB97M-V missed three of our five marks. Its reaction enthalpies are off by 7 kJ/mol on average (8%) in 27 cases with no transition metal, which passed, and by 20 (24%) in 14 with one, which missed. Its 16 rates of abstraction are off threefold on average, which passed. Its 12 other rates are off twentyfold, and their changes between like cases by 106%, which missed. The worst are its only two of transition metals: Ti(NMe2)4 with NH3 is ten million times too slow, for no known reason, and Fe(CO)4 with H2, which changes spin, 20,000 times too fast. Its 20 activation energies are off by 7 kJ/mol (42%), which missed. In that order CCSD(T), which lacks that Ti case, is off by 6%, 16%, elevenfold, eightfold and 21%. Four more cases have no calculated rate. Nearly all the rates are of silanes and germanes, and none is of Mo, W, Ru, Rh or Ir, nor of an exchange between centres, a silylation, an addition to an oxo or a transfer of O.", "In 47 random cases with a rate, most of them small, a separate search from other random starts gave one over ten times higher in 1 (2%), by 300,000 times, and over ten times lower in 2.", "DFT refines only the potential's lowest saddle for a stage, unless that fails. "], "molecules": {"Ga(C2H5)F2": {"spin": "singlet", "reacting_bonds": ["Ga–C 1.94 Å, order 1.06"], "charges_e": ["Ga +0.67"], "dipole_D": 3.73, "symmetry_number": 1}, "HF": {"spin": "singlet", "reacting_bonds": ["H–F 0.93 Å, order 0.97"], "dipole_D": 1.9, "symmetry_number": 1}, "GaF3": {"spin": "singlet", "reacting_bonds": ["Ga–F 1.73 Å, order 1.06"], "charges_e": ["Ga +0.83"], "dipole_D": 0.02, "symmetry_number": 6}, "C2H6": {"spin": "singlet", "reacting_bonds": ["H–C 1.10 Å, order 0.98"], "dipole_D": 0.0, "symmetry_number": 6}}, "reaction_enthalpy_at_298_K_kJ_mol": {"ωB97M-V": -58.3, "PW6B95-D3(BJ)": -60.6, "PBE0-D3(BJ)": -54.3, "r²SCAN-D4": -64.8, "CCSD(T)": -56.7, "range": "10.5 kJ/mol, 18% of their mean size", "signs": "agree"}, "of_which_zero_point_kJ_mol": 6.2, "reaction_entropy_at_298_K_J_mol_K": -8.2, "ωB97M-V_reaction_free_energy_at_1_bar_kJ_mol": {"100 °C": -55.7, "200 °C": -55.2, "300 °C": -54.6, "400 °C": -53.9}, "paths": [{"whole_spin": "singlet", "tries": 192, "path": "The lowest found. A lower one may exist.", "stages": [{"saddle_between": "the reactants' complex and the products' complex, by descents in DFT", "imaginary_mode_cm-1": "1155i", "enthalpy_over_the_free_reactants_at_298_K_kJ_mol": {"ωB97M-V": 46.8, "PW6B95-D3(BJ)": 49.5, "PBE0-D3(BJ)": 40.7, "r²SCAN-D4": 26.0, "CCSD(T)": 52.9, "range": "26.9 kJ/mol, 62% of their mean size", "signs": "agree"}, "of_which_zero_point_kJ_mol": -1.9, "entropy_at_298_K_J_mol_K": -142.3, "parting": ["Ga–C 2.09 Å, order 0.68", "H–F 1.18 Å, order 0.42"], "forming": ["Ga–F 1.96 Å, order 0.51", "H–C 1.44 Å, order 0.38"], "other_bonds_between_the_two": ["Ga–H 1.83 Å, order 0.12"], "charge_on_the_first_reactants_atoms_e": 0.07, "structure_Å": "Ga 0.00 0.00 0.00; C 0.12 -1.81 1.03; H 1.00 -2.22 1.57; H -0.47 -1.42 1.88; C -0.60 -2.92 0.26; H -0.85 -3.77 0.91; H -1.53 -2.55 -0.20; H 0.03 -3.30 -0.56; F -0.89 -0.09 -1.50; F -0.17 1.44 0.97; F 1.89 -0.46 -0.24; H 1.28 -1.23 0.41"}], "lowest_complexes_found": [{"what": "the reactants' complex", "enthalpy_over_the_free_reactants_at_298_K_kJ_mol": {"ωB97M-V": -47.8, "PW6B95-D3(BJ)": -44.3, "PBE0-D3(BJ)": -45.2, "r²SCAN-D4": -53.9, "range": "9.6 kJ/mol, 20% of their mean size", "signs": "agree"}, "entropy_at_298_K_J_mol_K": -128.1, "parting": ["Ga–C 1.94 Å, order 1.05", "H–F 0.97 Å, order 0.83"], "forming": ["Ga–F 2.22 Å, order 0.26", "H–C 3.57 Å, order 0.00"], "charge_on_the_first_reactants_atoms_e": -0.07}]}], "rates": {"°C": [100, 200, 300, 400], "log10_rate_constant_cm3_per_molecule_and_s": {"ωB97M-V": [-20.0, -18.6, -17.6, -16.9], "PW6B95-D3(BJ)": [-20.4, -18.9, -17.8, -17.1], "PBE0-D3(BJ)": [-19.1, -17.9, -17.0, -16.4], "r²SCAN-D4": [-17.1, -16.3, -15.7, -15.3], "CCSD(T)": [-20.8, -19.2, -18.2, -17.4], "range": [3.7, 2.9, 2.5, 2.1]}, "ωB97M-V_log10_chance_per_collision": [-10.7, -9.3, -8.4, -7.7], "ωB97M-V_limited_at_300_°C_by": "a saddle", "ωB97M-V_tunnelling_factor_at_the_highest_saddle": [2.6, 1.8, 1.5, 1.3]}, "run_times": ["search over shapes, conformers and spins, with the learned potential OrbMol-v2, 4 runs (2 to 10 atoms): 12 to 34 s each on 4 vCPUs (AMD EPYC, Intel Xeon).", "ωB97X-D3(BJ) relaxations and vibrations, and single points in four functionals, in PySCF (10 atoms): 179 s on 8 vCPUs (Intel Xeon).", "ωB97X-D3(BJ) relaxations and vibrations, and single points in four functionals, in PySCF, 3 runs (2 to 8 atoms): 10 to 86 s each on 4 vCPUs (AMD EPYC, Intel Xeon).", "search for a reaction's path, with the learned potential OrbMol-v2, 2 runs (12 atoms): 279 to 446 s each on 16 vCPUs (AMD EPYC, Intel Xeon).", "ωB97X-D3(BJ) saddle search and vibrations, and single points in four functionals, in PySCF (12 atoms): 1,568 s on 8 vCPUs (AMD EPYC).", "ωB97X-D3(BJ) relaxation of a complex, its vibrations, and single points in four functionals, in PySCF (12 atoms): 574 s on 8 vCPUs (AMD EPYC).", "CCSD(T) in a triple-zeta basis, and MP2 in that and a quadruple-zeta one, in PySCF (12 atoms): 1,190 s on 16 vCPUs (AMD EPYC).", "CCSD(T) in a triple-zeta basis, and MP2 in that and a quadruple-zeta one, in PySCF (10 atoms): 478 s on 8 vCPUs (Intel Xeon).", "CCSD(T) in a triple-zeta basis, and MP2 in that and a quadruple-zeta one, in PySCF, 3 runs (2 to 8 atoms): 4 to 91 s each on 4 vCPUs (AMD EPYC, Intel Xeon)."]}